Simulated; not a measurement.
{"material": "P2₁3 RuSi(110) on P-4m2 Ga₂AsP(100) [zincblende (110)]", "family": "junctions of semiconductors and insulators", "design": {"substrate": "Ga2AsP", "film": "RuSi", "fit": 1}, "method": "One abrupt interface between two stoichiometric slabs in vacuum, at 0 K, with the film strained to the substrate. Indices are on the axes of each space group's standard setting. Each crystal was relaxed beforehand in r²SCAN+rVV10 in VASP. The learned potential PET-MAD ranked its faces and endings, and with D3 chose the arrangement, and but for magnetic metals and some other magnets set the film's thinning and inner displacements and each slab's far face, which DFT holds as they are. r²SCAN+rVV10 in our DFT code (PAW, 480 eV, dipole correction) relaxed up to 6 Å on each side of the interface, and the same atoms of each slab alone, for up to three pairs of endings. The values are those of the pair with the highest work of separation less the cost of its two cuts, which is the potential's less what the bare slabs gain in DFT. Band edges are those of the unstrained bulk crystals in HSE06, plus any spin–orbit shift from r²SCAN in VASP, lined up by the atoms' potentials in each slab's middle, and followed to the interface along any field there.", "check_against_measurements": {"summary": "The valence offsets were compared with published measurements on 103 pairs, whatever face was measured, and the conduction offsets on 40, many of them derived from measured gaps. They were 0.91 and 0.93 eV off (root mean square). Half of the valence offsets were within 0.38 eV, but 19 missed by over 1 eV, and the worst by 3.9 eV. Sorted afterwards, those with a face that is said to be made neutral by a partly filled plane, or with a warning of a field, did no better than predicting no change, and those with a gap of over 6 eV were about 1.2 eV off. The work and the dipole are unchecked. About a fifth of the library was added after this comparison: most of its magnets, ordered alloys and semimetals, every crystal of over 24 atoms, and those with Pr, Nd or a noble gas.", "properties": {"valence offset": {"bar": "missed, with a mean error in a change of 0.92 eV, against a bar of 0.35 and 1.76 for predicting no change", "least_change_taken_as_resolved": "0.95 eV"}, "conduction offset": {"bar": "missed, with a mean error in a change of 0.70 eV, against a bar of 0.35 and 1.42 for predicting no change", "least_change_taken_as_resolved": "0.95 eV"}}}, "warnings": ["Under this face, Ga₂AsP's ordered cell has planes with unlike shares of As and P, where a random alloy's are alike. So its bare levels and the values belong to this ordering and ending, and needn't be the alloy's.", "Ga₂AsP is a small ordered cell, which stands for a crystal whose mixed atoms are usually disordered. Its gap and band edges may differ from a random one's by a few tenths of an eV.", "Nothing tests how far the two crystals would react in time, or whether this interface could be grown. Other faces, endings or oxygen contents can give very different values."], "caution": "Some of these results are doubtful; see the notes after them.", "substrate": {"formula": "Ga2AsP", "space_group": "P-4m2", "lattice_lengths_A": [3.912, 3.912, 5.561], "face": "(100)", "cells_in_the_ending": 1, "outer_planes_before_relaxing": "GaP, GaAs at 2.0 Å", "on_the_relaxed_bare_face": "each element's outermost atom lies at a depth of 0.0 Å for P, 0.5 Å for Ga and 2.1 Å for As", "hse06_gap_eV": 1.76, "r2scan_rvv10_gap_without_spin_orbit_coupling_eV": 1.45, "spin_orbit_coupling_included": true, "bare_ionisation_energy_eV": 5.4, "bare_electron_affinity_eV": 3.64}, "film": {"formula": "RuSi", "space_group": "P2_13", "lattice_lengths_A": [4.701, 4.701, 4.701], "face": "(110)", "cells_in_the_ending": 1, "outer_planes_before_relaxing": "Si, RuSi at 0.6 Å, Ru₂ at 1.4 Å, RuSi at 2.2 Å", "on_the_relaxed_bare_face": "each element's outermost atom lies at a depth of 0.0 Å for Si and 0.5 Å for Ru", "note": "The lattice lengths are the unstrained crystal's, and the bare levels the strained film's.", "hse06_gap_eV": 0.7, "r2scan_rvv10_gap_without_spin_orbit_coupling_eV": 0.3, "spin_orbit_coupling_included": true, "bare_ionisation_energy_eV": 5.42, "bare_electron_affinity_eV": 4.72}, "fit": "2 cells of RuSi(110) on 3 of Ga₂AsP(100), with [1-10] along [011], in 65.3 Å² and 184 atoms; the film is strained by +2.4% and +1.9% in the plane and −1.6% along its normal", "values": {"valence_offset_eV": 0.43, "conduction_offset_eV": -0.63, "work_of_separation_J_per_m2": 2.13, "shortest_distance_across_A": 2.12, "interface_dipole_eV": 0.46, "alignment": "straddling (type I), with the lower conduction edge in RuSi and the higher valence edge in RuSi"}, "standard_errors": {}, "definitions": {"valence_offset_eV": "The film's valence edge less the substrate's.", "conduction_offset_eV": "The film's conduction edge less the substrate's.", "work_of_separation_J_per_m2": "The energy to part the interface into two relaxed slabs, with the film still strained.", "shortest_distance_across_A": "The shortest distance between an atom of the substrate and one of the film.", "interface_dipole_eV": "How far joining raises the film's levels against the substrate's, from where a common vacuum level puts them."}, "search": ["the learned potential PET-MAD, with D3's dispersion, relaxed 32 placings of 2 pairs of endings, and has a work of separation of 2.21 J/m² for this one", "Ga₂AsP ends, before relaxing and in one cell of its face, in GaP, GaAs at 2.0 Å", "RuSi ends, before relaxing and in one cell of its face, in Si, RuSi at 0.6 Å, Ru₂ at 1.4 Å, RuSi at 2.2 Å", "Ga₂AsP's indices are on its ordered cell's axes, and its (100) is the (110) face of its parent zincblende", "RuSi is chiral, and the search may have laid it in either hand"], "other_endings": ["in the same DFT with Ga₂AsP ending in GaAs, GaP at 2.0 Å, which ranks 0.26 J/m² behind: valence offset +0.48 eV, conduction offset −0.58 eV, dipole +0.52 eV and work of separation 1.87 J/m², with a bare ionisation energy of 5.38 eV for Ga₂AsP and Si–As nearest across (its joined cell's furthest atom, of Ga, moved 1.51 Å; less sure, for next to no gap in the joined cell, states deep in a bare slab's gap, a rearranged joined cell and the start of a reaction or of mixing)"], "bonding": "shortest distance across 2.12 Å (Si–P, the film's atom first); contacts within 1.17 times their covalent radii and 0.7 Å of both atoms' shortest: Si–P 1.5 per nm² at 2.12 Å, Ru–P 6.1 per nm² at 2.35–2.53 Å, Ru–Ga 7.7 per nm² at 2.49–2.74 Å, Si–Ga 4.6 per nm² at 2.53–2.68 Å", "structure": {"cell_A": [[3.912, 5.561, 0.0], [-7.824, 5.561, 0.0], [0.0, 0.0, 60.48]], "symbols": "Ga As Ga P Ga As Ga P Ga As Ga P Ga As Ga P Ga As Ga P Ga As Ga P Ga As Ga P Ga As Ga P Ga As Ga P Ga As Ga P Ga As Ga P Ga As Ga P Ga As Ga P Ga As Ga P Ga As Ga P Ga As Ga P Ga As Ga P Ga As Ga P Si Ru Si Ru Ru Ru Si Si Si Ru Si Ru Ru Ru Si Si Si Ru Si Ru Ru Ru Si Si Si Ru Si Ru Ru Ru Si Si Si Ru Si Ru Ru Ru Si Si Si Ru Si Ru Ru Ru Si Si Si Ru Si Ru Ru Ru Si Si Si Ru Si Ru Ru Ru Si Si Si Ru Si Ru Ru Ru Si Si Si Ru Si Ru Ru Ru Si Si Si Ru Si Ru Ru Ru Si Si Si Ru Si Ru Ru Ru Si Si Si Ru Si Ru Ru Ru Si Si Si Ru Si Ru Ru Ru Si Si", "substrate_atoms": 72, "positions_from_the_learned_potential_A": [[-5.87, 4.55, 8.38], [-3.91, 5.73, 7.64], [-3.91, 7.0, 9.76], [-1.95, 8.34, 9.91], [-1.95, 9.71, 11.86], [-3.91, 5.6, 11.8], [-3.91, 7.0, 13.79], [-1.96, 8.34, 13.79], [-1.96, 9.68, 15.74], [-3.91, 5.56, 15.74], [-3.91, 7.0, 17.7], [-1.96, 8.34, 17.7], [-1.96, 9.68, 19.66], [-3.91, 5.56, 19.66], [-3.91, 7.0, 21.61], [-1.96, 8.34, 21.61], [-1.96, 9.68, 23.57], [-3.91, 5.56, 23.57], [-3.93, 6.95, 25.6], [-2.02, 8.35, 25.52], [-1.94, 9.55, 27.54], [-3.92, 5.43, 27.61], [-4.34, 5.63, 30.03], [-1.61, 8.31, 29.61], [1.96, 4.55, 8.38], [0.0, 0.17, 7.64], [0.01, 1.43, 9.76], [-5.86, 8.34, 9.91], [1.96, 4.15, 11.86], [0.0, 0.04, 11.8], [0.0, 1.44, 13.79], [-5.87, 8.34, 13.79], [1.96, 4.12, 15.74], [0.0, 0.0, 15.74], [0.0, 1.44, 17.7], [-5.87, 8.34, 17.7], [1.96, 4.12, 19.66], [0.0, 0.0, 19.66], [0.0, 1.44, 21.61], [-5.87, 8.34, 21.61], [1.96, 4.12, 23.57], [0.0, 0.0, 23.57], [0.02, 1.41, 25.57], [-5.85, 8.32, 25.51], [1.97, 4.31, 27.26], [-7.72, 5.56, 27.58], [0.16, 1.32, 29.67], [1.04, 3.61, 29.25], [-1.96, 4.55, 8.38], [0.0, 5.73, 7.64], [0.01, 7.0, 9.76], [-1.95, 2.78, 9.91], [-1.95, 4.15, 11.86], [0.0, 5.6, 11.8], [0.0, 7.0, 13.79], [-1.96, 2.78, 13.79], [-1.96, 4.12, 15.74], [0.0, 5.56, 15.74], [0.0, 7.0, 17.7], [-1.96, 2.78, 17.7], [-1.96, 4.12, 19.66], [0.0, 5.56, 19.66], [0.0, 7.0, 21.61], [-1.96, 2.78, 21.61], [-1.96, 4.12, 23.57], [0.0, 5.56, 23.57], [-0.04, 7.13, 25.37], [-1.94, 2.76, 25.53], [-1.94, 4.04, 27.54], [-0.06, 5.59, 27.14], [0.21, 6.76, 29.15], [-1.86, 2.68, 29.58], [1.07, 5.68, 52.84], [2.63, 3.79, 52.31], [0.34, 2.91, 52.13], [-1.93, 3.85, 51.59], [-1.05, 1.03, 51.47], [0.5, 5.01, 50.68], [0.54, 7.56, 50.96], [-5.63, 8.52, 50.15], [-0.82, 2.87, 49.71], [0.56, 0.91, 49.12], [2.2, 5.73, 49.13], [0.02, 6.48, 48.32], [1.0, 3.7, 48.25], [-1.43, 2.28, 47.5], [-1.43, 4.69, 47.49], [-7.64, 5.64, 46.92], [1.19, 5.67, 46.43], [2.5, 3.69, 45.85], [0.24, 2.89, 45.85], [-1.93, 3.68, 45.06], [-0.94, 0.92, 45.01], [0.53, 5.06, 44.22], [0.53, 7.47, 44.22], [-5.68, 8.42, 43.64], [-0.77, 2.89, 43.16], [0.54, 0.91, 42.57], [2.19, 5.67, 42.58], [0.02, 6.46, 41.79], [1.01, 3.7, 41.74], [-1.43, 2.28, 40.95], [-1.43, 4.69, 40.94], [-7.64, 5.64, 40.37], [1.19, 5.67, 39.88], [2.5, 3.69, 39.3], [0.24, 2.89, 39.31], [-1.93, 3.68, 38.52], [-0.94, 0.92, 38.47], [0.53, 5.06, 37.68], [0.53, 7.47, 37.67], [-5.68, 8.42, 37.1], [-0.77, 2.89, 36.61], [0.54, 0.91, 36.03], [2.19, 5.67, 36.03], [0.05, 6.49, 35.28], [0.99, 3.7, 35.2], [-1.45, 2.32, 34.35], [-1.41, 4.67, 34.51], [-7.62, 5.68, 33.85], [1.15, 5.55, 33.39], [2.51, 3.65, 32.78], [0.2, 2.86, 32.61], [-1.95, 3.66, 31.76], [-0.97, 0.84, 31.95], [0.48, 5.04, 31.08], [0.59, 7.34, 31.6], [-5.37, 8.37, 30.62], [-2.84, 8.46, 52.84], [-1.28, 6.57, 52.31], [-3.57, 5.7, 52.13], [-5.84, 6.63, 51.59], [-4.96, 3.81, 51.47], [-3.41, 7.79, 50.68], [-3.37, 10.34, 50.96], [-1.72, 5.74, 50.15], [-4.74, 5.65, 49.71], [-3.35, 3.69, 49.12], [-1.72, 8.51, 49.13], [-3.89, 9.26, 48.32], [-2.91, 6.48, 48.25], [-5.34, 5.06, 47.5], [-5.34, 7.47, 47.49], [-3.72, 2.86, 46.92], [-2.72, 8.45, 46.43], [-1.41, 6.47, 45.85], [-3.67, 5.67, 45.85], [-5.85, 6.46, 45.06], [-4.85, 3.7, 45.01], [-3.39, 7.84, 44.22], [-3.39, 10.25, 44.22], [-1.77, 5.64, 43.64], [-4.68, 5.67, 43.16], [-3.37, 3.69, 42.57], [-1.72, 8.45, 42.58], [-3.89, 9.24, 41.79], [-2.9, 6.48, 41.74], [-5.34, 5.06, 40.95], [-5.34, 7.47, 40.94], [-3.72, 2.86, 40.37], [-2.72, 8.45, 39.88], [-1.41, 6.47, 39.3], [-3.67, 5.67, 39.31], [-5.85, 6.46, 38.52], [-4.85, 3.7, 38.47], [-3.39, 7.84, 37.68], [-3.39, 10.25, 37.67], [-1.77, 5.64, 37.1], [-4.68, 5.67, 36.61], [-3.37, 3.69, 36.03], [-1.72, 8.45, 36.03], [-3.9, 9.24, 35.25], [-2.92, 6.48, 35.22], [-5.34, 5.01, 34.37], [-5.37, 7.44, 34.41], [-3.76, 2.95, 33.82], [-2.67, 8.39, 33.42], [-1.36, 6.42, 32.89], [-3.67, 5.6, 32.74], [-5.86, 6.45, 31.86], [-4.93, 3.67, 31.75], [-3.24, 7.7, 31.16], [-3.4, 10.13, 31.46], [-1.75, 5.78, 30.69]], "relaxed_positions_A": [[-5.87, 4.55, 8.38], [-3.91, 5.73, 7.64], [-3.91, 7.0, 9.76], [-1.95, 8.34, 9.91], [-1.95, 9.71, 11.86], [-3.91, 5.6, 11.8], [-3.91, 7.0, 13.79], [-1.96, 8.34, 13.79], [-1.96, 9.68, 15.74], [-3.91, 5.56, 15.74], [-3.91, 7.0, 17.7], [-1.96, 8.34, 17.7], [-1.96, 9.68, 19.66], [-3.91, 5.56, 19.66], [-3.91, 7.0, 21.61], [-1.96, 8.34, 21.61], [-1.96, 9.68, 23.57], [-3.91, 5.56, 23.57], [-3.94, 6.97, 25.58], [-2.02, 8.36, 25.54], [-1.96, 9.56, 27.59], [-4.0, 5.54, 27.62], [-4.27, 5.61, 30.09], [-1.54, 8.32, 29.67], [1.96, 4.55, 8.38], [0.0, 0.17, 7.64], [0.01, 1.43, 9.76], [-5.86, 8.34, 9.91], [1.96, 4.15, 11.86], [0.0, 0.04, 11.8], [0.0, 1.44, 13.79], [-5.87, 8.34, 13.79], [1.96, 4.12, 15.74], [0.0, 0.0, 15.74], [0.0, 1.44, 17.7], [-5.87, 8.34, 17.7], [1.96, 4.12, 19.66], [0.0, 0.0, 19.66], [0.0, 1.44, 21.61], [-5.87, 8.34, 21.61], [1.96, 4.12, 23.57], [0.0, 0.0, 23.57], [-0.0, 1.4, 25.58], [-5.87, 8.3, 25.48], [1.96, 4.22, 27.28], [-7.78, 5.55, 27.59], [-0.12, 1.39, 29.62], [1.15, 3.48, 29.31], [-1.96, 4.55, 8.38], [0.0, 5.73, 7.64], [0.01, 7.0, 9.76], [-1.95, 2.78, 9.91], [-1.95, 4.15, 11.86], [0.0, 5.6, 11.8], [0.0, 7.0, 13.79], [-1.96, 2.78, 13.79], [-1.96, 4.12, 15.74], [0.0, 5.56, 15.74], [0.0, 7.0, 17.7], [-1.96, 2.78, 17.7], [-1.96, 4.12, 19.66], [0.0, 5.56, 19.66], [0.0, 7.0, 21.61], [-1.96, 2.78, 21.61], [-1.96, 4.12, 23.57], [0.0, 5.56, 23.57], [-0.04, 7.13, 25.39], [-1.96, 2.79, 25.54], [-2.02, 4.14, 27.5], [-0.05, 5.56, 27.15], [0.21, 6.74, 29.16], [-1.97, 2.81, 29.47], [1.22, 5.58, 52.92], [2.78, 3.7, 52.39], [0.49, 2.82, 52.2], [-1.78, 3.75, 51.66], [-0.9, 0.93, 51.55], [0.65, 4.91, 50.76], [0.69, 7.46, 51.04], [-5.48, 8.42, 50.22], [-0.68, 2.78, 49.78], [0.71, 0.81, 49.19], [2.35, 5.64, 49.21], [0.17, 6.38, 48.4], [1.15, 3.61, 48.33], [-1.28, 2.18, 47.58], [-1.28, 4.6, 47.57], [-7.49, 5.54, 46.99], [1.34, 5.57, 46.51], [2.65, 3.6, 45.92], [0.39, 2.79, 45.93], [-1.78, 3.59, 45.14], [-0.79, 0.82, 45.09], [0.67, 4.96, 44.3], [0.67, 7.38, 44.3], [-5.53, 8.32, 43.72], [-0.62, 2.79, 43.23], [0.69, 0.82, 42.65], [2.34, 5.57, 42.66], [0.17, 6.37, 41.87], [1.16, 3.6, 41.82], [-1.28, 2.18, 41.03], [-1.28, 4.6, 41.02], [-7.49, 5.54, 40.45], [1.34, 5.57, 39.96], [2.65, 3.6, 39.38], [0.39, 2.79, 39.38], [-1.78, 3.59, 38.59], [-0.79, 0.82, 38.54], [0.67, 4.96, 37.76], [0.67, 7.38, 37.75], [-5.53, 8.32, 37.18], [-0.62, 2.79, 36.69], [0.69, 0.82, 36.1], [2.34, 5.57, 36.11], [0.21, 6.38, 35.34], [1.16, 3.6, 35.27], [-1.28, 2.22, 34.45], [-1.26, 4.59, 34.54], [-7.46, 5.58, 33.9], [1.32, 5.51, 33.41], [2.64, 3.58, 32.84], [0.34, 2.81, 32.66], [-1.82, 3.6, 31.87], [-0.79, 0.78, 32.01], [0.58, 5.01, 31.13], [0.78, 7.28, 31.57], [-5.28, 8.24, 30.68], [-2.69, 8.36, 52.92], [-1.13, 6.48, 52.39], [-3.42, 5.6, 52.2], [-5.69, 6.53, 51.66], [-4.81, 3.71, 51.55], [-3.26, 7.7, 50.76], [-3.22, 10.24, 51.04], [-1.57, 5.64, 50.22], [-4.59, 5.56, 49.78], [-3.2, 3.59, 49.19], [-1.57, 8.42, 49.21], [-3.74, 9.16, 48.4], [-2.76, 6.39, 48.33], [-5.19, 4.96, 47.58], [-5.19, 7.38, 47.57], [-3.58, 2.76, 46.99], [-2.58, 8.35, 46.51], [-1.26, 6.38, 45.92], [-3.52, 5.57, 45.93], [-5.7, 6.37, 45.14], [-4.71, 3.6, 45.09], [-3.24, 7.74, 44.3], [-3.24, 10.16, 44.3], [-1.62, 5.54, 43.72], [-4.53, 5.57, 43.23], [-3.22, 3.6, 42.65], [-1.57, 8.35, 42.66], [-3.74, 9.15, 41.87], [-2.75, 6.38, 41.82], [-5.19, 4.96, 41.03], [-5.19, 7.38, 41.02], [-3.58, 2.76, 40.45], [-2.58, 8.35, 39.96], [-1.26, 6.38, 39.38], [-3.52, 5.57, 39.38], [-5.7, 6.37, 38.59], [-4.71, 3.6, 38.54], [-3.24, 7.74, 37.76], [-3.24, 10.16, 37.75], [-1.62, 5.54, 37.18], [-4.53, 5.57, 36.69], [-3.22, 3.6, 36.1], [-1.57, 8.35, 36.11], [-3.75, 9.16, 35.33], [-2.76, 6.38, 35.28], [-5.19, 4.91, 34.51], [-5.21, 7.36, 34.46], [-3.59, 2.81, 33.89], [-2.52, 8.35, 33.49], [-1.22, 6.37, 32.93], [-3.51, 5.5, 32.85], [-5.62, 6.37, 32.05], [-4.76, 3.59, 31.88], [-3.14, 7.71, 31.27], [-3.26, 10.15, 31.4], [-1.67, 5.71, 30.74]], "largest_force_eV_per_A": 0.079}, "notes_on_the_results": {"warnings": ["Alone, the slab of RuSi has states deep in its gap, as a face that isn't fully reconstructed does. Its bare levels, the dipole and the work may therefore be far from a real surface's, and so may the line-up where the crystals hardly bond.", "The joined cell has next to no gap in r²SCAN, so the offsets depend on how the states there are filled.", "The joined cell has rearranged, moving an atom of Ga in Ga₂AsP by 1.6 Å, and another search could end elsewhere.", "The crystals have begun to react or mix, and the values include that. These atoms have lost at least half of their shortest bonds to their own crystal, and are bonded to the other: 1 Ga of Ga₂AsP (from P to Ru)."]}, "run_times": ["structure search with the learned potential PET-MAD and D3 (184 atoms): 439 s on 16 vCPUs (AMD EPYC).", "r²SCAN+rVV10 potentials and edges of a bulk crystal in our DFT code, 2 runs (4 to 8 atoms): 6 to 7 s each on 16 vCPUs (AMD EPYC, Intel Xeon).", "HSE06 band edges of a bulk crystal in our DFT code, 2 runs (4 to 8 atoms): 6 to 9 s each on 16 vCPUs (AMD EPYC).", "r²SCAN+rVV10 relaxation of a slab in our DFT code, 5 runs (72 to 184 atoms): 45 to 2,105 s each on 16 vCPUs (AMD EPYC, Intel Xeon).", "r²SCAN+rVV10 single point of a slab in our DFT code, 5 runs (72 to 184 atoms): 48 to 983 s each on 16 vCPUs (AMD EPYC, Intel Xeon)."]}